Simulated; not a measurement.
{"property": "segregation of a dopant, solute or vacancy to a planar fault", "host": "Si", "host_structure": "diamond-cubic", "fault": "extrinsic stacking fault on (1 1 1)", "guest": "interstitial Ni, neutral", "series": ["Interstitials at the extrinsic stacking fault on (1 1 1) in diamond-cubic Si"], "definition": "A segregation energy is that of the cell with the guest at a site, less that with it at the reference, 15.6 Å from the fault's middle. A negative one means that the fault binds the guest. The record is for this charge alone, which needn't be the stable one.", "method": "r²SCAN in VASP 6.6.1, with plane waves and PAW, in a fixed periodic cell of 240 sites, in which the faults lie 31 Å apart and the guest 13.3 Å from its images. The learned potential PET-MAD, which knows no charge, relaxed 17 starts, in the empty spheres and bonds near the fault and far from it. r²SCAN relaxed every atom from 8 starts, among them the potential's lowest forms, shaken and without symmetry. It took the PAW files Si and Ni, and our own optimiser moved the atoms. Any Bader charges are critic2's, on VASP's grid, and any moments are within the PAW spheres. The plane waves had a cutoff of 350 eV, with Gaussian smearing of 0.01 eV, and energies are taken to zero width. The k-mesh was 2×2×1, shifted off Γ. Each final structure was run with and without spin, unless it had closed shells and a gap of over 0.4 eV, and the lower state kept. HSE06 and PBEsol repeated the main sites as single points on r²SCAN's structures, at 350 and 350 eV. The structures were scaled by 0.999 for PBEsol, which brings the pure host to that functional's own volume. HSE06 began from r²SCAN's spin, at the one k-point (¼, ¼, ¼) and with a coarser grid for the orbitals, and its energies add r²SCAN's change from those to its own mesh and grid. There is no spin–orbit coupling, and no vibration or temperature. Neighbours are listed out to 2.87 Å, or to 1.22 times the nearest one's distance if that is more. The clean fault's and the perfect crystal's values are from smaller cells, with their own meshes and cutoffs.", "known_errors": "No segregation energy has been checked against a measurement. Wider or longer cells moved ten guests' energies by 0.003 eV (3%) on average, and at most by 0.019. A search with about three times the starts, and harder shakes, changed one of 32 cases drawn at random by over 0.01 eV: an interstitial H, by 0.08. None of those guests had a lone pair. Any checks and tests that are quoted were made in another program, our DFT code, on like cells. On 33 cases in semiconductors, the two programs' segregation energies differed on average by 0.005 eV (2%) in r²SCAN and 0.004 (2%) in HSE06, and at most by 0.04 of 1.5 eV.", "segregation_energy_on_the_lowest_site_found_in_or_beside_the_fault_eV": {"r2SCAN": -0.337, "HSE06": -0.268, "PBEsol": -0.369}, "agreement": "The methods agree on the sign. They span 0.101, or 31% of their mean size.", "sites": [{"height_ang": -0.1, "segregation_energy_eV": {"r2SCAN": -0.02}, "r2SCAN": {"neighbours_ang": "2 Si at 2.287, 1 Si at 2.294, 3 Si at 2.352", "bader_charge_e": -0.3, "gap_on_a_mesh_that_misses_the_band_edges_eV": 0.93}}, {"height_ang": 1.7, "segregation_energy_eV": {"r2SCAN": -0.118, "HSE06": -0.112, "PBEsol": -0.095}, "r2SCAN": {"neighbours_ang": "3 Si at 2.295, 3 Si at 2.325", "bader_charge_e": -0.3, "gap_on_a_mesh_that_misses_the_band_edges_eV": 0.81}}, {"height_ang": -3.15, "segregation_energy_eV": {"r2SCAN": -0.337, "HSE06": -0.268, "PBEsol": -0.369}, "r2SCAN": {"neighbours_ang": "2 Si at 2.216, 4 Si at 2.477, 2 Si at 2.483", "bader_charge_e": -0.3, "gap_on_a_mesh_that_misses_the_band_edges_eV": 0.88}}, {"height_ang": -12.47, "segregation_energy_eV": {"r2SCAN": 0.0}, "r2SCAN": {"neighbours_ang": "3 Si at 2.289, 3 Si at 2.358", "bader_charge_e": -0.3, "gap_on_a_mesh_that_misses_the_band_edges_eV": 0.9}}, {"height_ang": 15.63, "role": "the reference", "stands_at_eV": 0.0, "r2SCAN": {"neighbours_ang": "3 Si at 2.290, 3 Si at 2.353", "bader_charge_e": -0.3, "gap_on_a_mesh_that_misses_the_band_edges_eV": 0.94}}], "relaxation_volume_at_the_reference_from_the_cell's_pressure_r2SCAN_ang3": 4.2, "clean_fault_r2SCAN": {"energy_mJ_per_m2": 42.3, "expansion_along_the_normal_ang": 0.036, "volume_for_each_site_ang3": 20.15}, "perfect_crystal_r2SCAN": {"space_group": "Fd-3m (227)", "unstrained_cell_to_which_the_indices_refer": {"a_ang": 5.44, "b_ang": 5.44, "c_ang": 5.44, "alpha": 90.0, "beta": 90.0, "gamma": 90.0}, "bulk_modulus_at_fixed_shape_and_sites_GPa": 98, "unstrained_gap_on_its_own_denser_mesh_eV": 0.78}, "structures_r2SCAN": {"about": "The atoms are those nearest the guest, in Å from it, with z along the fault's normal.", "cell_ang": [[11.54, -6.663, 0.0], [0.0, 13.325, 0.0], [0.0, 0.0, 31.444]], "at_a_height_of_-3.15_ang": ["Ni 0.000 0.000 0.000", "Si 0.003 -0.003 2.215", "Si 0.004 -0.005 -2.217", "Si 0.004 2.157 -1.213", "Si 0.003 2.159 1.213", "Si -1.868 -1.085 -1.214", "Si -1.869 -1.084 1.213", "Si 1.875 -1.084 1.212", "Si 1.875 -1.085 -1.214", "Si -1.914 3.310 -1.963", "Si -1.915 3.311 1.963", "Si -3.826 -0.001 -1.963", "Si 1.921 3.310 -1.963", "Si -3.827 -0.001 1.963", "Si 1.921 3.311 1.963", "Si -1.908 -3.323 -1.962", "Si -1.909 -3.322 1.963", "Si 3.832 -0.001 1.963", "Si 3.833 -0.001 -1.963", "Si 1.915 -3.322 1.963", "Si 1.915 -3.323 -1.962"], "at_the_reference": ["Ni 0.000 0.000 0.000", "Si 0.754 0.435 2.117", "Si -1.227 1.578 -1.118", "Si 0.753 -1.852 -1.117", "Si -1.227 1.535 1.293", "Si 0.717 -1.830 1.293", "Si -1.227 -0.708 -1.880", "Si 2.622 1.514 -1.074", "Si 2.661 1.536 1.288", "Si 0.720 2.657 -1.881", "Si 2.661 -0.706 -1.881", "Si -3.140 0.417 2.069", "Si -3.140 -1.813 -1.083", "Si -1.209 -2.928 2.069", "Si -3.120 -1.802 1.274"]}, "run_times": ["r²SCAN relaxation of the perfect crystal, in VASP (2 atoms): 40 s on 16 vCPUs (AMD EPYC).", "r²SCAN relaxation of a fault, with single points of it and of the perfect crystal, in VASP (20 atoms): 206 s on 32 vCPUs (AMD EPYC).", "a search of a guest's sites and forms on the learned potential PET-MAD (240 atoms): 130 s on 16 vCPUs (Intel Xeon).", "r²SCAN runs of the wide cell without a guest, in VASP, 2 runs (240 atoms): 665 to 2,368 s each on 32 vCPUs (AMD EPYC).", "r²SCAN relaxation and single point of a guest at one site, in VASP, 8 runs (241 atoms): 3,659 to 7,960 s each on 32 vCPUs (AMD EPYC, Intel Xeon).", "HSE06 single points on r²SCAN's structures, in VASP, 3 runs (241 atoms): 2,630 to 9,118 s each on 32 vCPUs (AMD EPYC, Intel Xeon).", "PBEsol search for the perfect crystal's volume, in VASP (2 atoms): 10 s on 16 vCPUs (Intel Xeon).", "PBEsol single points on r²SCAN's structures, in VASP, 3 runs (241 atoms): 1,126 to 1,298 s each on 32 vCPUs (AMD EPYC)."]}